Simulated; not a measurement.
{"material": "Fm-3m SrS(100) on Fddd Sc₂Te₃(001)", "family": "junctions of semiconductors and insulators", "design": {"substrate": "Sc2Te3", "film": "SrS", "fit": 1}, "method": "One abrupt interface between two stoichiometric slabs in vacuum, at 0 K, with the film strained to the substrate. Indices are on the axes of each space group's standard setting. Each crystal was relaxed beforehand in r²SCAN+rVV10 in VASP. The learned potential PET-MAD ranked its faces and endings, and with D3 chose the arrangement, and but for magnetic metals and some other magnets set the film's thinning and inner displacements and each slab's far face, which DFT holds as they are. r²SCAN+rVV10 in our DFT code (PAW, 480 eV, dipole correction) relaxed up to 6 Å on each side of the interface, and the same atoms of each slab alone, for up to three pairs of endings. The values are those of the pair with the highest work of separation less the cost of its two cuts, which is the potential's less what the bare slabs gain in DFT. Band edges are those of the unstrained bulk crystals in HSE06, plus any spin–orbit shift from r²SCAN in VASP, lined up by the atoms' potentials in each slab's middle, and followed to the interface along any field there.", "check_against_measurements": {"summary": "The valence offsets were compared with published measurements on 103 pairs, whatever face was measured, and the conduction offsets on 40, many of them derived from measured gaps. They were 0.91 and 0.93 eV off (root mean square). Half of the valence offsets were within 0.38 eV, but 19 missed by over 1 eV, and the worst by 3.9 eV. Sorted afterwards, those with a face that is said to be made neutral by a partly filled plane, or with a warning of a field, did no better than predicting no change, and those with a gap of over 6 eV were about 1.2 eV off. The work and the dipole are unchecked. About a fifth of the library was added after this comparison: most of its magnets, ordered alloys and semimetals, every crystal of over 24 atoms, and those with Pr, Nd or a noble gas.", "properties": {"valence offset": {"bar": "missed, with a mean error in a change of 0.92 eV, against a bar of 0.35 and 1.76 for predicting no change", "least_change_taken_as_resolved": "0.95 eV"}, "conduction offset": {"bar": "missed, with a mean error in a change of 0.70 eV, against a bar of 0.35 and 1.42 for predicting no change", "least_change_taken_as_resolved": "0.95 eV"}}}, "known_limit": "Our DFT code often warns that a k-mesh, which is shifted off Γ, lacks the crystal's symmetry. For 107 bulk crystals with that warning, the HSE06 gaps were within 0.1 eV of VASP's. Its effect on the slabs is untested.", "warnings": ["Nothing tests how far the two crystals would react in time, or whether this interface could be grown. Other faces, endings or oxygen contents can give very different values."], "caution": "Some of these results are doubtful; see the notes after them.", "substrate": {"formula": "Sc2Te3", "space_group": "Fddd", "lattice_lengths_A": [8.261, 11.688, 24.725], "face": "(001)", "cells_in_the_ending": 1, "outer_planes_before_relaxing": "ScTe₂, Sc₂Te₂ at 2.1 Å", "on_the_relaxed_bare_face": "each element's outermost atom lies at a depth of 0.0 Å for Te and 0.5 Å for Sc", "hse06_gap_eV": 0.33, "r2scan_rvv10_gap_without_spin_orbit_coupling_eV": 0.25, "spin_orbit_coupling_included": true, "bare_ionisation_energy_eV": 4.74, "bare_electron_affinity_eV": 4.41}, "film": {"formula": "SrS", "space_group": "Fm-3m", "lattice_lengths_A": [6.025, 6.025, 6.025], "face": "(100)", "cells_in_the_ending": 1, "outer_planes_before_relaxing": "SrS, SrS at 3.0 Å", "on_the_relaxed_bare_face": "each element's outermost atom lies at a depth of 0.0 Å for S and 0.0 Å for Sr", "note": "The lattice lengths are the unstrained crystal's, and the bare levels the strained film's.", "hse06_gap_eV": 3.42, "r2scan_rvv10_gap_without_spin_orbit_coupling_eV": 2.86, "spin_orbit_coupling_included": true, "bare_ionisation_energy_eV": 5.1, "bare_electron_affinity_eV": 1.69}, "fit": "8 cells of SrS(100) on 3 of Sc₂Te₃(001), with [010] along [010], in 144.8 Å² and 216 atoms; the film is strained by +2.8% and −3.0% in the plane and +0.3% along its normal", "values": {"valence_offset_eV": -1.91, "conduction_offset_eV": 1.18, "work_of_separation_J_per_m2": 0.44, "shortest_distance_across_A": 2.56, "interface_dipole_eV": -1.54, "alignment": "straddling (type I), with the lower conduction edge in Sc₂Te₃ and the higher valence edge in Sc₂Te₃"}, "standard_errors": {}, "definitions": {"valence_offset_eV": "The film's valence edge less the substrate's.", "conduction_offset_eV": "The film's conduction edge less the substrate's.", "work_of_separation_J_per_m2": "The energy to part the interface into two relaxed slabs, with the film still strained.", "shortest_distance_across_A": "The shortest distance between an atom of the substrate and one of the film.", "interface_dipole_eV": "How far joining raises the film's levels against the substrate's, from where a common vacuum level puts them."}, "search": ["the learned potential PET-MAD, with D3's dispersion, relaxed 32 placings, and has a work of separation of 0.44 J/m² for this one", "Sc₂Te₃ ends, before relaxing and in one cell of its face, in ScTe₂, Sc₂Te₂ at 2.1 Å", "SrS ends, before relaxing and in one cell of its face, in SrS, SrS at 3.0 Å"], "other_endings": [], "bonding": "shortest distance across 2.56 Å (S–Sc, the film's atom first); contacts within 1.17 times their covalent radii and 0.7 Å of both atoms' shortest: S–Sc 1.4 per nm² at 2.56–2.57 Å, Sr–Te 2.8 per nm² at 3.34–3.35 Å, Sr–Sc 0.7 per nm² at 4.00 Å", "structure": {"cell_A": [[9.545, 6.746, 0.0], [-11.924, 6.746, 0.0], [0.0, 0.0, 56.0]], "symbols": "Te Te Sc Sc Te Te Sc Sc Te Te Te Te Sc Sc Te Te Sc Sc Te Te Te Te Sc Sc Te Te Sc Sc Te Te Te Te Sc Sc Te Te Sc Sc Te Te Te Te Sc Sc Te Te Sc Sc Te Te Te Te Sc Sc Te Te Sc Sc Te Te Te Te Sc Sc Te Te Sc Sc Te Te Te Te Sc Sc Te Te Sc Sc Te Te Te Te Sc Sc Te Te Sc Sc Te Te Te Te Sc Sc Te Te Sc Sc Te Te Te Te Sc Sc Te Te Sc Sc Te Te Te Te Sc Sc Te Te Sc Sc Te Te Sr S Sr S Sr S Sr S Sr S Sr S Sr S Sr S Sr S Sr S Sr S Sr S Sr S Sr S Sr S Sr S Sr S Sr S Sr S Sr S Sr S Sr S Sr S Sr S Sr S Sr S Sr S Sr S Sr S Sr S Sr S Sr S Sr S Sr S Sr S Sr S Sr S Sr S Sr S Sr S Sr S Sr S Sr S Sr S Sr S Sr S Sr S Sr S", "substrate_atoms": 120, "positions_from_the_learned_potential_A": [[-7.29, 4.97, 7.53], [-2.24, 8.52, 7.53], [0.01, 10.12, 8.07], [-1.19, 6.75, 9.57], [1.26, 8.33, 9.78], [-1.25, 11.91, 9.78], [-3.57, 10.12, 9.57], [0.01, 10.12, 11.77], [-2.37, 8.45, 11.7], [-7.16, 5.04, 11.7], [-1.19, 11.8, 13.77], [1.2, 8.43, 13.77], [-3.57, 10.12, 13.8], [0.0, 10.12, 15.82], [-7.17, 5.08, 15.83], [-2.36, 8.41, 15.83], [-2.38, 13.49, 15.84], [-3.57, 10.12, 17.86], [1.2, 8.43, 17.89], [-1.19, 11.81, 17.89], [-2.38, 8.43, 19.96], [-7.15, 5.06, 19.96], [-4.77, 6.75, 19.98], [-5.96, 3.37, 22.0], [-1.17, 11.78, 22.01], [1.18, 8.46, 22.01], [-8.35, 6.75, 22.02], [-0.0, 0.0, 24.04], [-7.15, 5.06, 24.07], [-2.38, 8.43, 24.07], [1.19, 8.41, 26.14], [-1.18, 11.8, 26.08], [-8.34, 6.75, 26.0], [2.38, 6.74, 28.23], [-2.46, 8.56, 28.18], [-7.05, 4.91, 27.95], [0.01, 10.15, 28.18], [-1.39, 7.0, 30.26], [-0.96, 11.96, 30.25], [1.14, 8.44, 30.21], [7.02, 4.97, 7.53], [-9.39, 8.52, 7.53], [4.77, 3.38, 8.07], [-8.35, 6.75, 9.57], [-5.9, 8.33, 9.78], [3.52, 5.17, 9.78], [1.19, 3.37, 9.57], [4.77, 3.38, 11.77], [2.4, 1.71, 11.7], [-4.77, 11.79, 11.7], [3.58, 5.06, 13.77], [-5.96, 8.43, 13.77], [1.19, 3.37, 13.8], [4.77, 3.37, 15.82], [7.14, 5.08, 15.83], [-9.52, 8.41, 15.83], [2.39, 6.75, 15.84], [1.19, 3.37, 17.86], [-5.96, 8.43, 17.89], [3.58, 5.06, 17.89], [2.39, 1.69, 19.96], [-4.77, 11.8, 19.96], [0.0, 0.0, 19.98], [-3.57, 10.12, 22.0], [3.6, 5.03, 22.01], [-5.98, 8.46, 22.01], [5.97, 6.75, 22.02], [2.39, 6.75, 24.04], [7.16, 5.06, 24.07], [-9.54, 8.43, 24.07], [-5.96, 8.44, 26.07], [3.59, 5.08, 26.13], [5.96, 6.76, 26.17], [-4.77, 6.76, 28.16], [2.29, 1.84, 27.94], [-4.68, 11.67, 28.17], [-7.15, 10.11, 28.16], [-8.33, 6.77, 29.52], [3.62, 5.04, 30.19], [-6.13, 8.32, 30.23], [-0.14, 4.97, 7.53], [4.92, 8.52, 7.53], [-2.38, 3.38, 8.07], [5.97, 6.75, 9.57], [-1.13, 1.58, 9.78], [-3.64, 5.17, 9.78], [-5.96, 3.37, 9.57], [-2.38, 3.38, 11.77], [4.79, 8.45, 11.7], [-0.0, 5.04, 11.7], [-3.58, 5.06, 13.77], [-1.19, 1.69, 13.77], [-5.96, 3.37, 13.8], [-2.38, 3.37, 15.82], [-0.02, 5.08, 15.83], [4.79, 8.41, 15.83], [-4.77, 6.75, 15.84], [-5.96, 3.37, 17.86], [-1.19, 1.69, 17.89], [-3.58, 5.06, 17.89], [4.77, 8.43, 19.96], [0.0, 5.06, 19.96], [2.39, 6.75, 19.98], [1.19, 3.37, 22.0], [-3.56, 5.03, 22.01], [-1.21, 1.71, 22.01], [-1.19, 6.75, 22.02], [-4.77, 6.75, 24.04], [0.0, 5.06, 24.07], [4.78, 8.43, 24.07], [-1.21, 1.68, 26.13], [-3.55, 5.06, 26.12], [-1.18, 6.74, 26.17], [-11.91, 6.74, 28.17], [4.84, 8.33, 28.39], [-0.07, 5.14, 28.4], [-2.39, 3.37, 28.23], [6.15, 6.46, 30.26], [-3.58, 5.09, 30.19], [-1.21, 1.63, 30.21], [2.33, 6.69, 48.43], [4.71, 8.37, 48.47], [4.11, 4.16, 45.49], [2.33, 6.69, 45.47], [2.32, 6.68, 42.47], [4.11, 4.15, 42.47], [4.11, 4.15, 39.44], [2.32, 6.68, 39.44], [2.32, 6.68, 36.43], [4.13, 4.17, 36.42], [4.09, 4.13, 33.34], [2.32, 6.68, 33.55], [-6.62, 4.16, 48.43], [-4.23, 5.84, 48.47], [4.71, 8.37, 45.49], [-6.62, 4.16, 45.47], [-6.62, 4.15, 42.47], [4.71, 8.37, 42.47], [4.71, 8.37, 39.44], [-6.62, 4.15, 39.44], [-6.63, 4.16, 36.42], [4.72, 8.35, 36.41], [4.61, 8.51, 33.4], [-6.66, 4.21, 33.48], [-2.45, 3.31, 48.43], [-0.06, 5.0, 48.47], [-0.66, 0.78, 45.49], [-2.45, 3.31, 45.47], [-2.45, 3.31, 42.47], [-0.66, 0.78, 42.47], [-0.66, 0.78, 39.44], [-2.45, 3.31, 39.44], [-2.45, 3.31, 36.43], [-0.69, 0.77, 36.42], [-0.62, 0.79, 33.35], [-2.45, 3.31, 33.56], [-1.85, 7.53, 48.43], [0.54, 9.22, 48.47], [-0.06, 5.0, 45.49], [-1.85, 7.53, 45.47], [-1.85, 7.52, 42.47], [-0.06, 4.99, 42.47], [-0.06, 4.99, 39.44], [-1.85, 7.52, 39.44], [-1.85, 7.52, 36.42], [-0.08, 5.02, 36.41], [0.04, 4.85, 33.41], [-1.8, 7.48, 32.8], [-1.25, 11.74, 48.43], [-8.41, 6.69, 48.47], [0.54, 9.21, 45.49], [-1.25, 11.75, 45.47], [-1.25, 11.74, 42.47], [0.53, 9.21, 42.47], [0.53, 9.21, 39.44], [-1.25, 11.74, 39.44], [-1.27, 11.73, 36.47], [0.51, 9.19, 36.42], [0.56, 9.24, 33.36], [-1.31, 11.71, 33.64], [-6.02, 8.37, 48.43], [-3.63, 10.06, 48.47], [-4.24, 5.84, 45.49], [-6.02, 8.37, 45.47], [-6.03, 8.37, 42.47], [-4.24, 5.84, 42.47], [-4.24, 5.84, 39.44], [-6.03, 8.37, 39.44], [-6.02, 8.38, 36.47], [-4.21, 5.85, 36.42], [-4.26, 5.83, 33.34], [-5.99, 8.39, 33.65], [6.5, 5.84, 48.43], [-0.66, 0.78, 48.47], [-3.64, 10.06, 45.49], [6.5, 5.84, 45.47], [6.5, 5.84, 42.47], [-3.64, 10.05, 42.47], [-3.64, 10.05, 39.44], [6.5, 5.84, 39.44], [6.5, 5.84, 36.42], [-3.65, 10.05, 36.37], [-3.65, 10.05, 33.23], [6.47, 5.91, 32.8], [1.73, 2.47, 48.43], [4.12, 4.16, 48.47], [-8.41, 6.68, 45.49], [1.73, 2.47, 45.47], [1.72, 2.47, 42.47], [-8.41, 6.68, 42.47], [-8.41, 6.68, 39.44], [1.72, 2.47, 39.44], [1.73, 2.46, 36.42], [-8.42, 6.68, 36.48], [-8.42, 6.67, 33.52], [1.77, 2.41, 33.48]], "relaxed_positions_A": [[-7.29, 4.97, 7.53], [-2.24, 8.52, 7.53], [0.01, 10.12, 8.07], [-1.19, 6.75, 9.57], [1.26, 8.33, 9.78], [-1.25, 11.91, 9.78], [-3.57, 10.12, 9.57], [0.01, 10.12, 11.77], [-2.37, 8.45, 11.7], [-7.16, 5.04, 11.7], [-1.19, 11.8, 13.77], [1.2, 8.43, 13.77], [-3.57, 10.12, 13.8], [0.0, 10.12, 15.82], [-7.17, 5.08, 15.83], [-2.36, 8.41, 15.83], [-2.38, 13.49, 15.84], [-3.57, 10.12, 17.86], [1.2, 8.43, 17.89], [-1.19, 11.81, 17.89], [-2.38, 8.43, 19.96], [-7.15, 5.06, 19.96], [-4.77, 6.75, 19.98], [-5.96, 3.37, 22.0], [-1.17, 11.78, 22.01], [1.18, 8.46, 22.01], [-8.35, 6.75, 22.02], [0.0, 0.0, 24.04], [-7.15, 5.06, 24.07], [-2.38, 8.43, 24.07], [1.18, 8.4, 26.13], [-1.19, 11.8, 26.08], [-8.35, 6.75, 26.02], [2.38, 6.74, 28.24], [-2.46, 8.56, 28.18], [-7.06, 4.92, 27.96], [0.01, 10.14, 28.18], [-1.4, 7.0, 30.28], [-0.97, 11.95, 30.23], [1.13, 8.44, 30.21], [7.02, 4.97, 7.53], [-9.39, 8.52, 7.53], [4.77, 3.38, 8.07], [-8.35, 6.75, 9.57], [-5.9, 8.33, 9.78], [3.52, 5.17, 9.78], [1.19, 3.37, 9.57], [4.77, 3.38, 11.77], [2.4, 1.71, 11.7], [-4.77, 11.79, 11.7], [3.58, 5.06, 13.77], [-5.96, 8.43, 13.77], [1.19, 3.37, 13.8], [4.77, 3.37, 15.82], [7.14, 5.08, 15.83], [-9.52, 8.41, 15.83], [2.39, 6.75, 15.84], [1.19, 3.37, 17.86], [-5.96, 8.43, 17.89], [3.58, 5.06, 17.89], [2.39, 1.69, 19.96], [-4.77, 11.8, 19.96], [0.0, 0.0, 19.98], [-3.57, 10.12, 22.0], [3.6, 5.03, 22.01], [-5.98, 8.46, 22.01], [5.97, 6.75, 22.02], [2.39, 6.75, 24.04], [7.16, 5.06, 24.07], [-9.54, 8.43, 24.07], [-5.96, 8.44, 26.06], [3.59, 5.09, 26.13], [5.96, 6.76, 26.19], [-4.77, 6.76, 28.15], [2.3, 1.83, 27.95], [-4.68, 11.67, 28.17], [-7.15, 10.11, 28.16], [-8.33, 6.76, 29.56], [3.61, 5.03, 30.19], [-6.13, 8.32, 30.21], [-0.14, 4.97, 7.53], [4.92, 8.52, 7.53], [-2.38, 3.38, 8.07], [5.97, 6.75, 9.57], [-1.13, 1.58, 9.78], [-3.64, 5.17, 9.78], [-5.96, 3.37, 9.57], [-2.38, 3.38, 11.77], [4.79, 8.45, 11.7], [-0.0, 5.04, 11.7], [-3.58, 5.06, 13.77], [-1.19, 1.69, 13.77], [-5.96, 3.37, 13.8], [-2.38, 3.37, 15.82], [-0.02, 5.08, 15.83], [4.79, 8.41, 15.83], [-4.77, 6.75, 15.84], [-5.96, 3.37, 17.86], [-1.19, 1.69, 17.89], [-3.58, 5.06, 17.89], [4.77, 8.43, 19.96], [0.0, 5.06, 19.96], [2.39, 6.75, 19.98], [1.19, 3.37, 22.0], [-3.56, 5.03, 22.01], [-1.21, 1.71, 22.01], [-1.19, 6.75, 22.02], [-4.77, 6.75, 24.04], [0.0, 5.06, 24.07], [4.78, 8.43, 24.07], [-1.21, 1.68, 26.13], [-3.55, 5.06, 26.12], [-1.19, 6.74, 26.19], [-11.91, 6.74, 28.17], [4.84, 8.34, 28.39], [-0.07, 5.13, 28.39], [-2.39, 3.36, 28.26], [6.14, 6.46, 30.28], [-3.58, 5.09, 30.19], [-1.21, 1.63, 30.21], [2.33, 6.69, 48.44], [4.71, 8.37, 48.49], [4.11, 4.16, 45.5], [2.33, 6.69, 45.48], [2.32, 6.68, 42.48], [4.11, 4.15, 42.48], [4.11, 4.15, 39.46], [2.32, 6.68, 39.46], [2.32, 6.68, 36.45], [4.13, 4.17, 36.42], [4.09, 4.13, 33.39], [2.32, 6.68, 33.56], [-6.62, 4.16, 48.44], [-4.23, 5.84, 48.49], [4.71, 8.37, 45.5], [-6.62, 4.16, 45.48], [-6.62, 4.15, 42.48], [4.71, 8.37, 42.48], [4.71, 8.37, 39.46], [-6.62, 4.15, 39.46], [-6.63, 4.16, 36.45], [4.72, 8.35, 36.42], [4.61, 8.51, 33.43], [-6.66, 4.21, 33.48], [-2.44, 3.31, 48.44], [-0.06, 5.0, 48.49], [-0.66, 0.78, 45.5], [-2.44, 3.32, 45.48], [-2.45, 3.31, 42.48], [-0.66, 0.78, 42.48], [-0.66, 0.78, 39.46], [-2.45, 3.31, 39.46], [-2.45, 3.31, 36.45], [-0.69, 0.77, 36.43], [-0.63, 0.8, 33.4], [-2.45, 3.31, 33.56], [-1.85, 7.53, 48.44], [0.54, 9.22, 48.49], [-0.06, 5.0, 45.5], [-1.85, 7.53, 45.48], [-1.85, 7.53, 42.48], [-0.06, 5.0, 42.48], [-0.06, 5.0, 39.46], [-1.85, 7.53, 39.46], [-1.85, 7.52, 36.47], [-0.08, 5.02, 36.42], [0.03, 4.85, 33.43], [-1.79, 7.47, 32.77], [-1.25, 11.75, 48.44], [-8.41, 6.69, 48.49], [0.54, 9.22, 45.5], [-1.25, 11.75, 45.48], [-1.25, 11.74, 42.48], [0.53, 9.21, 42.48], [0.53, 9.21, 39.46], [-1.25, 11.74, 39.46], [-1.27, 11.73, 36.49], [0.52, 9.19, 36.43], [0.57, 9.24, 33.4], [-1.3, 11.71, 33.64], [-6.02, 8.37, 48.44], [-3.63, 10.06, 48.49], [-4.23, 5.84, 45.5], [-6.02, 8.37, 45.48], [-6.03, 8.37, 42.48], [-4.24, 5.84, 42.48], [-4.24, 5.84, 39.46], [-6.03, 8.37, 39.46], [-6.02, 8.37, 36.49], [-4.21, 5.85, 36.43], [-4.26, 5.82, 33.39], [-5.99, 8.39, 33.64], [6.5, 5.84, 48.44], [-0.66, 0.78, 48.49], [-3.64, 10.06, 45.5], [6.5, 5.85, 45.48], [6.5, 5.84, 42.48], [-3.64, 10.06, 42.48], [-3.64, 10.06, 39.46], [6.5, 5.84, 39.46], [6.49, 5.84, 36.47], [-3.64, 10.05, 36.36], [-3.65, 10.05, 33.27], [6.47, 5.91, 32.77], [1.73, 2.47, 48.44], [4.12, 4.16, 48.49], [-8.41, 6.69, 45.5], [1.73, 2.47, 45.48], [1.72, 2.47, 42.48], [-8.41, 6.68, 42.48], [-8.41, 6.68, 39.46], [1.72, 2.47, 39.46], [1.73, 2.46, 36.45], [-8.42, 6.68, 36.5], [-8.42, 6.67, 33.56], [1.77, 2.41, 33.47]], "largest_force_eV_per_A": 0.078}, "notes_on_the_results": {"warnings": ["r²SCAN all but closes Sc₂Te₃'s gap, so its edges are less sure."]}, "run_times": ["structure search with the learned potential PET-MAD and D3 (216 atoms): 143 s on 16 vCPUs (Intel Xeon).", "r²SCAN+rVV10 potentials and edges of a bulk crystal in our DFT code, 2 runs (2 to 20 atoms): 4 to 26 s each on 16 vCPUs (AMD EPYC, Intel Xeon).", "HSE06 band edges of a bulk crystal in our DFT code (20 atoms): 36 s on 60 vCPUs (AMD EPYC).", "HSE06 band edges of a bulk crystal in our DFT code (2 atoms): 4 s on 16 vCPUs (AMD EPYC).", "r²SCAN+rVV10 relaxation of a slab in our DFT code, 3 runs (96 to 216 atoms): 51 to 1,301 s each on 16 vCPUs (Intel Xeon).", "r²SCAN+rVV10 single point of a slab in our DFT code, 3 runs (96 to 216 atoms): 60 to 518 s each on 16 vCPUs (Intel Xeon)."]}